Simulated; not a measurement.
{"formula": "Ba8As5S", "space_group": "I-4", "property": "orbital make-up of the electronic states", "method": {"name": "r²SCAN+rVV10, with Löwdin's projections of the states", "program": "our DFT code", "known_error": "In our tests on 61 crystals, our DFT code and VASP agreed within 0.05 eV on a centre and 1 point on a share nine times in ten, but another choice of orbitals often changes a share by 10 to 60% of itself, and typically moves a centre by 0.1 eV, or by 0.3 for an early metal's d and 0.7 for a metal's p."}, "notes": ["Our DFT code projects the states on free atoms' orbitals, made orthogonal by Löwdin's method, and our own script averages over energy, so counts and shares are approximate.", "A shell's centre is the mean energy of the middle 80% of its filled states, over all its element's atoms, and its marks are the means around their 10% and 90% points. Its count includes its share of the bonds, so a formally empty shell has one too.", "Energies are from the Fermi level, and states are counted down to −17 eV. A shell may have gaps between its marks, so its centre is a mean and needn't be a level. Weight in a distant band can pull a mark far out, and the centre too.", "Densities of states are of both spins, and are converged to about 5%, except beside narrow peaks and in dips. Those at the Fermi level are averaged over about 0.1 eV, so beside a steep edge they take in its tail.", "The rest of the states lies in shells that aren't named, such as most elements' outer s, or in no orbital, as between the atoms. Most metals' empty p shells aren't projected on, so their neighbours' counts and shares take in part of that weight.", "The empty d shell of Ba is projected on for the shares, and not for the counts.", "The d shell of Ba is wide enough to take in part of the neighbours' states, so its weight at the Fermi level can be too high.", "These states are calculated without spin–orbit coupling, which would split Ba 5p."], "values": {"filled_shells": {"Ba 5p": {"electrons_per_atom": 6.0, "centre_eV": -12.94, "lower_mark_eV": -13.4, "upper_mark_eV": -12.4}, "As 4s": {"electrons_per_atom": 1.8, "centre_eV": -8.7, "lower_mark_eV": -9.7, "upper_mark_eV": -8.5}, "As 4p": {"electrons_per_atom": 4.9, "centre_eV": -0.71, "lower_mark_eV": -1.5, "upper_mark_eV": -0.1}, "S 3p": {"electrons_per_atom": 5.4, "centre_eV": -2.36, "lower_mark_eV": -2.5, "upper_mark_eV": -1.7}}, "states_at_the_fermi_level_per_eV_per_atom": 0.79, "mean_states_per_eV_per_atom_in_ranges_from_the_fermi_level": {"−1.5 to 0 eV": 1.32, "−0.3 to 0 eV": 1.32, "0 to 0.3 eV": 0.25, "0 to 1.5 eV": 0.051}, "shares_at_the_fermi_level_percent": {"As 4p": 76, "Ba 5d": 18, "S 3p": 1, "the rest": 5}, "states_at_the_fermi_level_per_eV_per_atom_of_its_element": {"Ba 5d": 0.25, "As 4s": 0.006, "As 4p": 1.69, "S 3p": 0.072}}, "structure": {"cell": {"a": 9.864, "c": 9.862}, "sites": [["Ba", "8g", 0.0694, 0.1835, 0.3041], ["Ba", "8g", 0.07, 0.32, 0.9434], ["As", "2a", 0, 0, 0], ["As", "8g", 0.1261, 0.249, 0.6242], ["S", "2c", 0, 0.5, 0.25]], "relaxed_in": "r²SCAN+rVV10", "starting_structure": "a guess, made by putting other elements into another crystal's structure, and relaxing or resizing it with learned potentials"}, "ground_state": {"method": "r²SCAN+rVV10", "program": "our DFT code", "energy_above_hull_meV_per_atom": 21, "magnetic_order": "none"}, "notes_on_the_results": {"notes": ["Within 1.5 eV of the Fermi level the density of states, per eV and atom and averaged over about 0.1 eV, is highest (1.71) at −0.75 eV. It stays above half of that from −1.13 to −0.03 eV. Unaveraged, it is under 0.002, as in a gap or a very light band, from about +0.24 to +1.64 eV.", "The remaining notes are on the crystal's structure and ground state.", "The ground state's Fermi level lies about 0.2 eV below a gap of about 1.4 eV, with 1 hole between them for every 14 atoms."]}, "run_times": {"this_property": ["Our DFT code, r²SCAN+rVV10 single point with density of states, 2 runs (14 atoms, 5×5×5 k-mesh, 10×10×10 k-mesh for the density of states): 98 s to 1.8 min each on 16 vCPUs (AMD EPYC).", "Of these, the runs added for the analysis of the shells (methods run: r²SCAN+rVV10) used 26 vCPU-minutes.", "Of these, the runs added for the analysis of the Fermi level (methods run: r²SCAN+rVV10) used 29 vCPU-minutes.", "A calculation may also rest on runs that weren't added for it."]}}